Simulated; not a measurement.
{"formula": "RaHgF5", "space_group": "Immm", "property": "Bader charges", "method": {"name": "r²SCAN, with Bader's analysis of the density", "program": "our DFT code", "known_error": "In our tests on over 100 crystals, our DFT code's and VASP's mean charges of an element differed by 0.01 e in the median, and by about 0.3 e at most, in perchlorates, where our DFT code's match a calculation with all the electrons."}, "notes": ["Sites are numbered by element in the order of the structure's list, and are given only where an element's atoms differ by 0.05 e or more.", "A Bader charge is not an oxidation state: in a salt it's usually smaller, and in an alloy it also counts how the atoms share the space.", "Our own script averages the atoms' charges, and gives any maximum of the density on a bond between two like atoms of a non-metal or metalloid to those atoms.", "Electrons between the atoms, as in an electride, count as an atom's unless the density has a maximum there.", "The values leave out spin–orbit coupling.", "The remaining notes are on the crystal's structure and ground state.", "Nearly all the compounds of Ra from which the hull is built are copies of like elements' compounds, so a missing competing phase is likelier than usual.", "Without a U, r²SCAN can turn an insulating oxide or halide with moments into a metal.", "r²SCAN can give a metal moments that are too large, or that the real one lacks, and can choose the wrong order."], "structure": {"cell": {"a": 4.642, "b": 7.082, "c": 9.373}, "sites": [["Ra", "2a", 0, 0, 0], ["Hg", "2c", 0.5, 0.5, 0], ["F", "2d", 0.5, 0, 0.5], ["F", "4h", 0, 0.3056, 0.5], ["F", "4i", 0, 0, 0.281]], "relaxed_in": "r²SCAN", "starting_structure": "a guess, made by putting other elements into another crystal's structure, with its cell estimated from like compounds, by learned potentials and a fit to DFT's volumes"}, "values": {"mean_charges_e": {"Ra": 1.82, "Hg": 1.61, "F": -0.69}, "charges_of_unlike_sites_e": {"F1": -0.7, "F2": -0.72, "F3": -0.65}, "mean_basin_volumes_Å3": {"Ra": 30.6, "Hg": 16.1, "F": 17.5}}, "ground_state": {"method": "r²SCAN", "program": "our DFT code", "energy_above_hull_meV_per_atom": 70, "magnetic_order": "antiferromagnetic"}, "notes_on_the_results": {"notes": ["The basins leave out 13% of the cell, where the density is under 0.001 electrons per bohr³."]}, "run_times": {"this_property": ["Our DFT code, r²SCAN single point with Bader charges (28 atoms, 192 k-points, spin-polarised): 4.0 min on 16 vCPUs (Intel Xeon)."]}}